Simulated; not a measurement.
{"formula": "SrRh2(SeO3)4", "space_group": "P2/m", "property": "phonon spectrum", "method": {"name": "harmonic phonons by finite displacements in r²SCAN", "program": "The DFT code for the forces and phonopy 4.13 for the interpolation, with our own scripts for the force constants and sums", "known_error": "In our tests of r²SCAN on insulators without moments, the highest optical frequency at Γ, without any longitudinal shift, was typically 1.3% from the measured one (91 crystals) and the entropy at 298 K 1.2% (62), with nine in ten within about 6 and 4%, but one soft polar mode was 30% too low."}, "notes": ["The force constants are from frozen waves at 8 distinct wavevectors, on a superlattice that is at least 10 Å across.", "The LO–TO splitting is from Born charges and ε∞ found by perturbation theory with r²SCAN.", "The sums over the modes are given whether or not the crystal survives to each temperature, and leave out anharmonicity and thermal expansion.", "An instability between the calculated wavevectors could be missed, as could a weak one to a uniform strain.", "The Debye temperature is that of a Debye spectrum with the same mean frequency, and can lie far from the usual one, which rests on the sound waves.", "The dispersion's lines are in the reciprocal axes of the conventional cell, and run from Γ up to the wave that doubles the primitive cell. A point with * is interpolated, which is least sure for the lowest branches, and can make a real mode imaginary. At ζ = 0 the longitudinal modes have their shift for that direction.", "Wavevectors q are in the reciprocal axes of the conventional cell.", "The remaining notes are on the crystal's structure and ground state.", "In our tests on compounds of Rh, Ir, Pd, Pt or Au with oxygen or a halogen, the gap in r²SCAN was typically 30 to 50% narrower than HSE06's, which may itself be too wide."], "structure": {"cell": {"a": 7.026, "b": 5.383, "c": 7.021, "beta": 91.63}, "sites": [["Sr", "1a", 0, 0, 0], ["Rh", "1c", 0, 0, 0.5], ["Rh", "1e", 0.5, 0.5, 0], ["Se", "2m", 0.4176, 0, 0.7746], ["Se", "2n", 0.213, 0.5, 0.3995], ["O", "2m", 0.2829, 0, 0.5702], ["O", "2n", 0.4144, 0.5, 0.2734], ["O", "4o", 0.0785, 0.2587, 0.3026], ["O", "4o", 0.314, 0.2335, 0.9071]], "relaxed_in": "r²SCAN", "starting_structure": "a guess, made by putting other elements into another crystal's structure, and relaxing or resizing it with learned potentials"}, "values": {"has_imaginary_modes": false, "highest_frequency_cm-1": 847, "optical_frequencies_at_gamma_cm-1": [56, 89, 106, 106, 110, 114, 118, 148, 150, 155, 156, 161, 170, 178, 190, 204, 207, 211, 255, 263, 274, 277, 283, 295, 298, 306, 313, 318, 331, 340, 376, 412, 431, 435, 446, 452, 454, 467, 552, 587, 598, 627, 630, 644, 662, 670, 676, 684, 744, 753, 781, 800, 806, 841], "frequencies_at_zone_boundary_cm-1": {"q = (1/2, 0, 0)": [31, 63, 65, 68, 72, 83, 100, 109, 114, 115, 143, 146, 152, 166, 174, 174, 175, 188, 188, 236, 240, 246, 248, 251, 262, 291, 296, 308, 312, 317, 319, 333, 344, 376, 399, 429, 434, 451, 452, 457, 464, 557, 583, 591, 636, 637, 641, 662, 670, 703, 724, 747, 750, 786, 803, 832, 836], "q = (0, 0, 1/2)": [46, 57, 66, 66, 73, 75, 81, 108, 114, 132, 147, 148, 152, 163, 170, 172, 174, 191, 194, 236, 237, 246, 249, 253, 256, 291, 298, 310, 312, 315, 319, 336, 340, 375, 400, 434, 436, 446, 449, 457, 467, 558, 577, 610, 624, 635, 641, 660, 670, 719, 719, 735, 744, 792, 794, 828, 841], "q = (1/2, 0, 1/2)": [61, 64, 66, 73, 74, 83, 92, 100, 104, 118, 138, 143, 157, 167, 168, 188, 189, 196, 202, 206, 212, 255, 265, 269, 271, 272, 303, 305, 306, 316, 317, 322, 358, 375, 403, 434, 436, 448, 456, 457, 466, 552, 582, 587, 636, 642, 643, 658, 670, 687, 703, 741, 747, 777, 799, 830, 847], "q = (0, 1/2, 0)": [67, 70, 80, 98, 99, 100, 133, 136, 137, 144, 145, 147, 159, 161, 166, 176, 183, 190, 190, 219, 222, 225, 226, 246, 256, 293, 298, 299, 313, 319, 327, 328, 329, 388, 411, 425, 437, 461, 468, 472, 486, 553, 558, 581, 604, 643, 651, 692, 699, 701, 702, 744, 754, 779, 795, 812, 830], "q = (1/2, 1/2, 1/2)": [67, 80, 90, 107, 109, 110, 114, 129, 133, 146, 147, 153, 154, 164, 168, 172, 176, 182, 198, 214, 219, 230, 234, 254, 266, 281, 285, 294, 309, 324, 330, 331, 338, 374, 399, 429, 445, 457, 465, 477, 481, 555, 557, 592, 593, 644, 670, 690, 694, 697, 706, 725, 730, 778, 793, 819, 836], "q = (0, 1/2, 1/2)": [79, 86, 90, 92, 106, 108, 110, 119, 146, 146, 147, 152, 152, 160, 172, 176, 185, 194, 200, 205, 213, 225, 226, 256, 269, 281, 283, 299, 304, 315, 324, 333, 348, 373, 400, 435, 446, 456, 467, 470, 487, 552, 559, 585, 605, 644, 665, 681, 685, 704, 706, 728, 748, 786, 805, 808, 829], "q = (1/2, 1/2, 0)": [80, 86, 89, 91, 98, 113, 114, 122, 136, 141, 147, 147, 157, 166, 168, 178, 191, 191, 194, 204, 217, 219, 229, 260, 268, 281, 282, 296, 308, 310, 321, 344, 346, 374, 400, 428, 446, 459, 472, 476, 482, 552, 561, 591, 597, 644, 652, 679, 681, 700, 718, 740, 746, 783, 807, 814, 825]}, "dispersion_cm-1": {"(ζ, 0, 0)": {"ζ = 0": [0, 0, 0, 56, 89, 106, 110, 113, 114, 118, 148, 150, 155, 157, 164, 170, 178, 194, 204, 207, 211, 255, 263, 274, 280, 283, 295, 298, 306, 313, 318, 335, 342, 376, 412, 431, 435, 448, 452, 454, 467, 552, 588, 598, 630, 634, 644, 662, 670, 678, 740, 744, 753, 791, 806, 822, 841], "ζ = 1/4*": [22, 35, 49, 56, 83, 93, 102, 111, 113, 135, 140, 150, 152, 158, 164, 169, 182, 188, 203, 217, 220, 253, 262, 264, 267, 287, 297, 306, 307, 316, 318, 335, 343, 375, 406, 430, 435, 450, 451, 456, 466, 554, 586, 594, 632, 638, 641, 662, 670, 688, 735, 745, 752, 789, 804, 827, 839], "ζ = 1/2": [31, 63, 65, 68, 72, 83, 100, 109, 114, 115, 143, 146, 152, 166, 174, 174, 175, 188, 188, 236, 240, 246, 248, 251, 262, 291, 296, 308, 312, 317, 319, 333, 344, 376, 399, 429, 434, 451, 452, 457, 464, 557, 583, 591, 636, 637, 641, 662, 670, 703, 724, 747, 750, 786, 803, 832, 836]}, "(0, ζ, 0)": {"ζ = 0": [0, 0, 0, 56, 90, 106, 109, 110, 114, 118, 148, 150, 155, 156, 161, 170, 178, 190, 204, 207, 213, 257, 265, 274, 277, 283, 295, 298, 308, 313, 331, 337, 340, 376, 412, 431, 444, 446, 452, 466, 467, 552, 587, 598, 627, 643, 662, 670, 676, 684, 744, 749, 753, 781, 800, 806, 841], "ζ = 1/4*": [42, 44, 88, 91, 94, 101, 106, 114, 132, 136, 142, 148, 156, 158, 163, 173, 190, 191, 195, 196, 201, 256, 260, 261, 263, 291, 297, 300, 312, 316, 323, 333, 334, 383, 412, 427, 440, 454, 463, 470, 479, 552, 566, 598, 600, 654, 658, 662, 688, 695, 732, 747, 754, 780, 798, 809, 836], "ζ = 1/2": [67, 70, 80, 98, 99, 100, 133, 136, 137, 144, 145, 147, 159, 161, 166, 176, 183, 190, 190, 219, 222, 225, 226, 246, 256, 293, 298, 299, 313, 319, 327, 328, 329, 388, 411, 425, 437, 461, 468, 472, 486, 553, 558, 581, 604, 643, 651, 692, 699, 701, 702, 744, 754, 779, 795, 812, 830]}, "(0, 0, ζ)": {"ζ = 0": [0, 0, 0, 56, 89, 106, 106, 110, 114, 123, 148, 150, 155, 158, 164, 170, 181, 192, 204, 207, 211, 255, 263, 275, 278, 283, 295, 298, 306, 313, 318, 331, 350, 376, 412, 432, 435, 446, 452, 454, 467, 552, 596, 598, 627, 630, 644, 662, 670, 682, 728, 744, 753, 786, 806, 825, 841], "ζ = 1/4*": [29, 35, 49, 56, 76, 88, 94, 116, 123, 134, 138, 148, 157, 159, 162, 170, 179, 192, 203, 217, 221, 254, 259, 264, 267, 288, 297, 305, 307, 317, 318, 332, 346, 375, 407, 433, 435, 448, 448, 456, 467, 554, 585, 607, 626, 632, 643, 661, 670, 694, 731, 740, 748, 788, 801, 827, 841], "ζ = 1/2": [46, 57, 66, 66, 73, 75, 81, 108, 114, 132, 147, 148, 152, 163, 170, 172, 174, 191, 194, 236, 237, 246, 249, 253, 256, 291, 298, 310, 312, 315, 319, 336, 340, 375, 400, 434, 436, 446, 449, 457, 467, 558, 577, 610, 624, 635, 641, 660, 670, 719, 719, 735, 744, 792, 794, 828, 841]}}, "density_of_states": {"bin_width_cm-1": 50, "percent_of_modes": [1, 9, 11, 12, 6, 9, 10, 2, 6, 6, 0, 6, 3, 6, 6, 3, 4]}, "mean_frequency_cm-1": 369, "mean_frequency_by_element_cm-1": {"Sr": 125, "Rh": 249, "Se": 257, "O": 447}, "debye_temperature_of_the_mean_frequency_K": 708, "widest_gap_cm-1": 63, "branch_groups": [{"branches": 33, "range_cm-1": [0, 358], "kinetic_energy_percent": {"O": 46, "Se": 30, "Rh": 15}}, {"branches": 1, "range_cm-1": [372, 388], "kinetic_energy_percent": {"O": 96}}, {"branches": 1, "range_cm-1": [398, 412], "kinetic_energy_percent": {"O": 98}}, {"branches": 6, "range_cm-1": [425, 487], "kinetic_energy_percent": {"O": 84, "Rh": 14}}, {"branches": 12, "range_cm-1": [550, 754], "kinetic_energy_percent": {"O": 86, "Se": 12}}, {"branches": 4, "range_cm-1": [777, 847], "kinetic_energy_percent": {"O": 89, "Se": 11}}], "zero_point_energy_meV_per_atom": 68.7, "vibrational_free_energy_meV_per_atom": {"50 K": 68, "100 K": 67, "200 K": 57, "298 K": 39, "600 K": -49, "1000 K": -221}, "vibrational_entropy_J_per_K_mol_atoms": {"50 K": 1.6, "100 K": 5.5, "200 K": 13.6, "298 K": 20.3, "600 K": 35.0, "1000 K": 47.1}, "isochoric_heat_capacity_J_per_K_mol_atoms": {"50 K": 3.4, "100 K": 8.4, "200 K": 15.0, "298 K": 18.7, "600 K": 22.9, "1000 K": 24.2}, "isochoric_specific_heat_at_298_K_J_per_g_K": 0.443, "mean_on_site_force_constant_N_per_m": {"Sr": 92, "Rh": 495, "Se": 505, "O": 237}, "rms_displacement_along_one_axis_at_298_K_Å": {"Sr": 0.092, "Rh": 0.069, "Se": 0.078, "O": 0.103}, "rms_displacement_along_one_axis_at_0_K_Å": {"Sr": 0.042, "Rh": 0.032, "Se": 0.037, "O": 0.06}, "rms_displacement_by_axis_at_298_K_Å": {"Sr": {"a": 0.086, "b": 0.1, "c": 0.088}, "Rh": {"a": 0.071, "b": 0.061, "c": 0.073}, "Se": {"a": 0.075, "b": 0.081, "c": 0.077}, "O": {"a": 0.1, "b": 0.104, "c": 0.104}}}, "ground_state": {"method": "r²SCAN", "program": "dft", "energy_above_hull_meV_per_atom": 0, "magnetic_order": "none"}, "notes_on_the_results": {"notes": ["The optical frequencies at Γ are without the shift of the longitudinal modes, which takes none above the highest.", "The zone's boundary is listed only where a wave doubles the cell. The softest mode there has 53% of its kinetic energy on O, 28% on Se and 16% on Rh. O moves furthest."]}, "run_times": {"this_property": ["r²SCAN single point, 158 runs: from 12 s (19 atoms, 128 k-points) to 70 s (38 atoms, 64 k-points) on 16 vCPUs, summing to 1.7 h.", "r²SCAN DFPT permittivity and Born charges with their ground state (19 atoms, 54 k-points, further k-points of its own for the field's response): 47 s on 16 vCPUs (AMD EPYC).", "phonopy, phonon spectrum and thermal properties from given force constants (19 atoms): 7 s on 4 vCPUs (AMD EPYC).", "phonopy, phonon density of states from given force constants (19 atoms): 4 s on 4 vCPUs (AMD EPYC).", "phonopy, phonon dispersion from given force constants (19 atoms): 3 s on 4 vCPUs (AMD EPYC).", "Together these used 27 vCPU-hours."]}}